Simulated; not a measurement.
{"reaction": "Ta(NH2)2F3 + NH3 → Ta(NH2)3F2 + HF", "what": "Protolysis in the gas: the NH2 of NH3 takes the place of F on Ta, and that leaves with its H.", "about": "One reaction of two uncharged molecules in the gas. The first is a precursor for atomic layer or chemical vapour deposition, a fragment of one or the product of its earlier exchanges, and the other a co-reactant, etchant, by-product or radical that it may meet. Such reactions run where doses overlap, and are only analogues of those on a surface. The reaction was listed by rule, so the same pair may react faster in another way, and its molecules may never have been made. Each is taken as a monomer, though some, such as BH3 and many of Al's, dimerise. Formulas show which atoms are joined, and no multiple bonds.", "method": {"program": "PySCF 2.15.1, in Gaussian basis sets with density fitting. Elements beyond Kr have scalar-relativistic core potentials, and lighter ones no relativity.", "search": "The learned potential OrbMol-v2 searched each molecule's shapes, conformers and spins. It sought the path from random guesses with the bonds half made, and by drawing the free molecules together, and followed each saddle down on both sides. Isomers of one complex are taken to interconvert freely.", "structures": "The lowest few forms of each molecule and the lowest path's saddles were relaxed in ωB97X-D3(BJ), in def2-TZVP with def2-SVP on C and H. So were that path's intermediates, and the reactants' complex and the deepest one where the potential binds them by over 34 kJ/mol, in one whole spin. That functional also gave the harmonic vibrations (by finite differences), the dipoles, the Mayer bond orders and the Hirshfeld charges, whose free atoms are spherical, spin-restricted Hartree–Fock ones.", "energies": "Single points on those structures in def2-TZVPD, with no counterpoise correction. ωB97M-V is the main method, and each molecule has the spin that is lowest in it. Open shells are unrestricted, and so is a singlet saddle, pair's complex or molecule with a partly filled d shell, where ωB97X-D3(BJ) finds that lower. Those states were tested for stability only in that functional, from which the others start. The d⁰ molecules of Cr, Ru and Os were tested too, unless a doubt says otherwise, but are taken as open shells only where all four functionals prefer that by 8 kJ/mol or more, since exact exchange favours it. Other singlet molecules are restricted and untested. r²SCAN has no exact exchange, and usually puts barriers too low. Spin–orbit coupling is left out, but for the levels of free O, OH and halogen atoms, which are from separate first-order PBE0 runs in our DFT code.", "CCSD(T)": "On restricted Hartree–Fock orbitals with a frozen core, in def2-TZVPP, plus MP2's change on going to def2-QZVPP. It isn't extrapolated to a complete basis. Transition metals' outer s and p shells, and the d shells of Ga to Br and In to I, are correlated in these valence bases with no counterpoise correction, which overbinds their saddles and complexes (by up to 26 kJ/mol, or 39%, in a few tests in MP2).", "thermal_terms": "Ideal gases at 1 bar, of rigid rotors with unscaled harmonic vibrations, each in one conformer. The entropy of modes under about 100 cm⁻¹ is damped by Grimme's formula. All the methods share these terms.", "rates": "Transition-state theory from the free reactants over each saddle, with Eckart's tunnelling. That is in series with their meeting, as hard spheres 5 Å across, and with the products' parting, by detailed balance with such a meeting (or for a single product, with its falling apart at kT/h). They're forward rates, in the limit of high pressure, with any complex in a steady state. An error of 10 kJ/mol changes one eightfold at 300 °C. The shared entropies' error can be tenfold too, and isn't in the spread."}, "known_errors": ["Against measurements on small molecules, ωB97M-V missed three of our five marks. Its reaction enthalpies are off by 7 kJ/mol on average (8%) in 27 cases with no transition metal, which passed, and by 20 (24%) in 14 with one, which missed. Its 16 rates of abstraction are off threefold on average, which passed. Its 12 other rates are off twentyfold, and their changes between like cases by 106%, which missed. The worst are its only two of transition metals: Ti(NMe2)4 with NH3 is ten million times too slow, for no known reason, and Fe(CO)4 with H2, which changes spin, 20,000 times too fast. Its 20 activation energies are off by 7 kJ/mol (42%), which missed. In that order CCSD(T), which lacks that Ti case, is off by 6%, 16%, elevenfold, eightfold and 21%. Four more cases have no calculated rate. Nearly all the rates are of silanes and germanes, and none is of Mo, W, Ru, Rh or Ir, nor of an exchange between centres, a silylation, an addition to an oxo or a transfer of O.", "In 47 random cases with a rate, most of them small, a separate search from other random starts gave one over ten times higher in 1 (2%), by 300,000 times, and over ten times lower in 2.", "DFT refines only the potential's lowest saddle for a stage, unless that fails. "], "molecules": {"Ta(NH2)2F3": {"spin": "singlet", "reacting_bonds": ["Ta–F 1.89 Å, order 1.00"], "charges_e": ["Ta +0.88"], "dipole_D": 2.74, "symmetry_number": 2}, "NH3": {"spin": "singlet", "reacting_bonds": ["H–N 1.01 Å, order 1.00"], "dipole_D": 1.7, "symmetry_number": 3}, "Ta(NH2)3F2": {"spin": "singlet", "reacting_bonds": ["Ta–N 1.99 Å, order 1.14"], "charges_e": ["Ta +0.82"], "dipole_D": 0.0, "symmetry_number": 6}, "HF": {"spin": "singlet", "reacting_bonds": ["H–F 0.93 Å, order 0.97"], "dipole_D": 1.9, "symmetry_number": 1}}, "reaction_enthalpy_at_298_K_kJ_mol": {"ωB97M-V": 89.1, "PW6B95-D3(BJ)": 91.6, "PBE0-D3(BJ)": 88.3, "r²SCAN-D4": 98.0, "CCSD(T)": 83.6, "range": "14.4 kJ/mol, 16% of their mean size", "signs": "agree"}, "of_which_zero_point_kJ_mol": -7.6, "reaction_entropy_at_298_K_J_mol_K": -8.4, "ωB97M-V_reaction_free_energy_at_1_bar_kJ_mol": {"100 °C": 92.1, "200 °C": 92.5, "300 °C": 92.6, "400 °C": 92.4}, "paths": [{"whole_spin": "singlet", "tries": 276, "path": "The lowest found. A lower one may exist.", "stages": [{"saddle_between": "the reactants' complex and the products' complex, by descents in DFT", "imaginary_mode_cm-1": "93i", "enthalpy_over_the_free_reactants_at_298_K_kJ_mol": {"ωB97M-V": 58.8, "PW6B95-D3(BJ)": 58.3, "PBE0-D3(BJ)": 48.8, "r²SCAN-D4": 53.4, "CCSD(T)": 57.0, "range": "10.0 kJ/mol, 18% of their mean size", "signs": "agree"}, "of_which_zero_point_kJ_mol": 4.9, "entropy_at_298_K_J_mol_K": -155.5, "parting": ["Ta–F 2.98 Å, order 0.13", "H–N 1.58 Å, order 0.21"], "forming": ["Ta–N 2.07 Å, order 0.90", "H–F 0.99 Å, order 0.77"], "charge_on_the_first_reactants_atoms_e": -0.06, "structure_Å": "Ta 0.00 0.00 0.00; F 1.09 0.17 -2.77; F 1.26 1.26 0.67; F -0.87 -1.66 -0.34; N -0.77 -0.06 1.80; H -0.45 0.53 2.56; H -1.41 -0.78 2.11; N -1.07 1.17 -1.14; H -0.82 1.33 -2.11; H -1.90 1.68 -0.86; N 1.69 -1.02 -0.63; H 2.59 -0.74 -0.25; H 1.50 -0.38 -2.06; H 1.65 -2.03 -0.70"}], "lowest_complexes_found": [{"what": "the reactants' complex", "enthalpy_over_the_free_reactants_at_298_K_kJ_mol": {"ωB97M-V": -83.4, "PW6B95-D3(BJ)": -82.3, "PBE0-D3(BJ)": -82.5, "r²SCAN-D4": -84.7, "range": "2.4 kJ/mol, 3% of their mean size", "signs": "agree"}, "entropy_at_298_K_J_mol_K": -138.5, "parting": ["Ta–F 1.93 Å, order 0.90", "H–N 1.02 Å, order 0.96"], "forming": ["Ta–N 2.37 Å, order 0.38", "H–F 2.47 Å, order 0.00"], "charge_on_the_first_reactants_atoms_e": -0.26}]}], "rates": {"°C": [100, 200, 300, 400], "log10_rate_constant_cm3_per_molecule_and_s": {"ωB97M-V": [-22.9, -20.9, -19.6, -18.7], "PW6B95-D3(BJ)": [-22.9, -20.9, -19.6, -18.7], "PBE0-D3(BJ)": [-22.2, -19.9, -18.8, -17.9], "r²SCAN-D4": [-23.5, -20.7, -19.2, -18.3], "CCSD(T)": [-22.6, -20.7, -19.5, -18.6], "range": [1.3, 1.0, 0.8, 0.8]}, "ωB97M-V_log10_chance_per_collision": [-13.6, -11.7, -10.5, -9.6], "ωB97M-V_limited_at_300_°C_by": "a saddle", "ωB97M-V_tunnelling_factor_at_the_highest_saddle": [1.0, 1.0, 1.0, 1.0]}, "run_times": ["search over shapes, conformers and spins, with the learned potential OrbMol-v2, 4 runs (2 to 12 atoms): 12 to 39 s each on 4 vCPUs (AMD EPYC).", "ωB97X-D3(BJ) relaxations and vibrations, and single points in four functionals, in PySCF, 2 runs (10 to 12 atoms): 480 to 679 s each on 8 vCPUs (AMD EPYC, Intel Xeon).", "ωB97X-D3(BJ) relaxations and vibrations, and single points in four functionals, in PySCF, 2 runs (2 to 4 atoms): 10 to 16 s each on 4 vCPUs (AMD EPYC).", "search for a reaction's path, with the learned potential OrbMol-v2, 2 runs (14 atoms): 394 to 494 s each on 16 vCPUs (AMD EPYC, Intel Xeon).", "ωB97X-D3(BJ) saddle search and vibrations, and single points in four functionals, in PySCF (14 atoms): 4,031 s on 8 vCPUs (Intel Xeon).", "ωB97X-D3(BJ) relaxation of a complex, its vibrations, and single points in four functionals, in PySCF (14 atoms): 647 s on 8 vCPUs (AMD EPYC).", "CCSD(T) in a triple-zeta basis, and MP2 in that and a quadruple-zeta one, in PySCF, 3 runs (10 to 14 atoms): 1,718 to 3,154 s each on 16 vCPUs (AMD EPYC, Intel Xeon).", "CCSD(T) in a triple-zeta basis, and MP2 in that and a quadruple-zeta one, in PySCF, 2 runs (2 to 4 atoms): 4 to 8 s each on 4 vCPUs (AMD EPYC)."]}